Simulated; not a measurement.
{"material": "P6₃/mmc WSe₂(0001) on Fm-3m Na₂S(111)", "family": "junctions of semiconductors and insulators", "design": {"substrate": "Na2S", "film": "WSe2", "fit": 1}, "method": "One abrupt interface between two stoichiometric slabs in vacuum, at 0 K, with the film strained to the substrate. Indices are on the axes of each space group's standard setting. Each crystal was relaxed beforehand in r²SCAN+rVV10 in VASP. The learned potential PET-MAD ranked its faces and endings, and with D3 chose the arrangement, and but for magnetic metals and some other magnets set the film's thinning and inner displacements and each slab's far face, which DFT holds as they are. r²SCAN+rVV10 in our DFT code (PAW, 480 eV, dipole correction) relaxed up to 6 Å on each side of the interface, and the same atoms of each slab alone, for up to three pairs of endings. The values are those of the pair with the highest work of separation less the cost of its two cuts, which is the potential's less what the bare slabs gain in DFT. Band edges are those of the unstrained bulk crystals in HSE06, plus any spin–orbit shift from r²SCAN in VASP, lined up by the atoms' potentials in each slab's middle, and followed to the interface along any field there.", "check_against_measurements": {"summary": "The valence offsets were compared with published measurements on 103 pairs, whatever face was measured, and the conduction offsets on 40, many of them derived from measured gaps. They were 0.91 and 0.93 eV off (root mean square). Half of the valence offsets were within 0.38 eV, but 19 missed by over 1 eV, and the worst by 3.9 eV. Sorted afterwards, those with a face that is said to be made neutral by a partly filled plane, or with a warning of a field, did no better than predicting no change, and those with a gap of over 6 eV were about 1.2 eV off. The work and the dipole are unchecked. About a fifth of the library was added after this comparison: most of its magnets, ordered alloys and semimetals, every crystal of over 24 atoms, and those with Pr, Nd or a noble gas.", "properties": {"valence offset": {"bar": "missed, with a mean error in a change of 0.92 eV, against a bar of 0.35 and 1.76 for predicting no change", "least_change_taken_as_resolved": "0.95 eV"}, "conduction offset": {"bar": "missed, with a mean error in a change of 0.70 eV, against a bar of 0.35 and 1.42 for predicting no change", "least_change_taken_as_resolved": "0.95 eV"}}}, "known_limit": "Our DFT code often warns that a k-mesh, which is shifted off Γ, lacks the crystal's symmetry. For 107 bulk crystals with that warning, the HSE06 gaps were within 0.1 eV of VASP's. Its effect on the slabs is untested.", "warnings": ["Nothing tests how far the two crystals would react in time, or whether this interface could be grown. Other faces, endings or oxygen contents can give very different values."], "substrate": {"formula": "Na2S", "space_group": "Fm-3m", "lattice_lengths_A": [6.476, 6.476, 6.476], "face": "(111)", "cells_in_the_ending": 1, "outer_planes_before_relaxing": "Na, S at 0.9 Å, Na at 1.9 Å", "on_the_relaxed_bare_face": "each element's outermost atom lies at a depth of 0.0 Å for Na and 0.8 Å for S", "hse06_gap_eV": 3.59, "r2scan_rvv10_gap_without_spin_orbit_coupling_eV": 3.07, "spin_orbit_coupling_included": false, "bare_ionisation_energy_eV": 4.67, "bare_electron_affinity_eV": 1.08}, "film": {"formula": "WSe2", "space_group": "P6_3/mmc", "lattice_lengths_A": [3.299, 3.299, 13.083], "face": "(0001)", "cells_in_the_ending": 1, "outer_planes_before_relaxing": "Se, W at 1.7 Å", "on_the_relaxed_bare_face": "each element's outermost atom lies at a depth of 0.0 Å for Se and 1.6 Å for W", "note": "The lattice lengths are the unstrained crystal's, and the bare levels the strained film's.", "hse06_gap_eV": 1.42, "r2scan_rvv10_gap_without_spin_orbit_coupling_eV": 1.12, "spin_orbit_coupling_included": true, "bare_ionisation_energy_eV": 5.35, "bare_electron_affinity_eV": 3.94}, "fit": "7 cells of WSe₂(0001) on 4 of Na₂S(111), with [1-540] along [10-1], in 72.6 Å² and 144 atoms; the film is strained by +4.9% and +4.9% in the plane and −2.1% along its normal", "values": {"valence_offset_eV": -0.16, "conduction_offset_eV": -2.33, "work_of_separation_J_per_m2": 0.26, "shortest_distance_across_A": 3.05, "interface_dipole_eV": 0.52, "alignment": "staggered (type II), with the lower conduction edge in WSe₂ and the higher valence edge in Na₂S"}, "standard_errors": {}, "definitions": {"valence_offset_eV": "The film's valence edge less the substrate's.", "conduction_offset_eV": "The film's conduction edge less the substrate's.", "work_of_separation_J_per_m2": "The energy to part the interface into two relaxed slabs, with the film still strained.", "shortest_distance_across_A": "The shortest distance between an atom of the substrate and one of the film.", "interface_dipole_eV": "How far joining raises the film's levels against the substrate's, from where a common vacuum level puts them."}, "search": ["the learned potential PET-MAD, with D3's dispersion, relaxed 32 placings, and has a work of separation of 0.47 J/m² for this one", "Na₂S ends, before relaxing and in one cell of its face, in Na, S at 0.9 Å, Na at 1.9 Å", "WSe₂ ends, before relaxing and in one cell of its face, in Se, W at 1.7 Å"], "other_endings": [], "bonding": "shortest distance across 3.05 Å (Se–Na, the film's atom first); contacts within 1.17 times their covalent radii and 0.7 Å of both atoms' shortest: Se–Na 4.1 per nm² at 3.05–3.09 Å", "structure": {"cell_A": [[9.158, 0.0, 0.0], [-4.579, 7.931, 0.0], [0.0, 0.0, 56.0]], "symbols": "Na S Na Na S Na Na S Na Na S Na Na S Na Na S Na Na S Na Na S Na Na S Na Na S Na Na S Na Na S Na Na S Na Na S Na Na S Na Na S Na Na S Na Na S Na Na S Na Na S Na Se W Se Se W Se Se W Se Se W Se Se W Se Se W Se Se W Se Se W Se Se W Se Se W Se Se W Se Se W Se Se W Se Se W Se Se W Se Se W Se Se W Se Se W Se Se W Se Se W Se Se W Se Se W Se Se W Se Se W Se Se W Se Se W Se Se W Se Se W Se", "substrate_atoms": 60, "positions_from_the_learned_potential_A": [[2.29, 1.32, 6.83], [0.01, 2.65, 7.68], [-2.28, 3.97, 8.66], [-0.01, 2.64, 10.51], [-2.29, 3.97, 11.45], [2.29, 1.32, 12.38], [-2.29, 3.97, 14.25], [2.29, 1.32, 15.18], [-0.0, 2.64, 16.12], [2.29, 1.32, 17.99], [0.0, 2.64, 18.89], [-2.29, 3.97, 19.86], [-0.0, 2.64, 21.74], [4.57, 7.93, 22.62], [2.29, 1.3, 23.56], [0.01, 5.29, 6.83], [-2.28, 6.61, 7.68], [0.01, 0.01, 8.66], [-2.3, 6.61, 10.51], [-4.58, 7.93, 11.45], [-0.0, 5.29, 12.38], [-4.58, 7.93, 14.25], [-0.0, 5.29, 15.18], [-2.29, 6.61, 16.12], [-0.0, 5.29, 17.99], [-2.29, 6.61, 18.88], [9.16, 0.0, 19.86], [-2.3, 6.6, 21.73], [-2.29, 3.98, 22.62], [0.01, 5.3, 23.58], [6.87, 1.32, 6.83], [4.59, 2.65, 7.68], [2.3, 3.97, 8.66], [4.57, 2.64, 10.51], [2.29, 3.97, 11.45], [6.87, 1.32, 12.38], [2.29, 3.97, 14.25], [6.87, 1.32, 15.18], [4.58, 2.64, 16.12], [6.87, 1.32, 17.99], [4.58, 2.65, 18.88], [2.29, 3.97, 19.86], [4.58, 2.65, 21.73], [4.58, 0.01, 22.6], [6.85, 1.33, 23.58], [4.58, 5.29, 6.83], [2.3, 6.61, 7.68], [4.59, 0.01, 8.66], [2.28, 6.61, 10.51], [0.0, 7.93, 11.45], [4.58, 5.29, 12.38], [0.0, 7.93, 14.25], [4.58, 5.29, 15.18], [2.29, 6.61, 16.12], [4.58, 5.29, 17.99], [2.29, 6.61, 18.88], [4.58, 0.0, 19.85], [2.3, 6.6, 21.73], [2.3, 3.96, 22.62], [4.57, 5.29, 23.67], [1.3, 4.04, 49.17], [1.95, 2.16, 47.56], [1.3, 4.04, 45.95], [1.94, 2.16, 42.6], [1.29, 4.05, 40.98], [1.94, 2.16, 39.37], [1.29, 4.05, 36.2], [1.94, 2.16, 34.58], [1.29, 4.05, 32.97], [1.93, 2.16, 29.63], [1.28, 4.06, 28.03], [1.93, 2.16, 26.43], [-1.31, 6.31, 49.17], [-0.66, 4.42, 47.56], [-1.32, 6.31, 45.95], [-0.67, 4.43, 42.6], [-1.33, 6.31, 40.98], [-0.67, 4.43, 39.37], [-1.33, 6.31, 36.2], [-0.67, 4.43, 34.58], [-1.33, 6.31, 32.97], [-0.68, 4.43, 29.63], [-1.33, 6.32, 28.03], [-0.68, 4.43, 26.43], [7.19, 2.91, 49.17], [7.84, 1.02, 47.56], [7.19, 2.91, 45.95], [7.83, 1.03, 42.6], [7.18, 2.92, 40.98], [7.83, 1.03, 39.37], [7.18, 2.91, 36.2], [7.83, 1.03, 34.58], [7.18, 2.91, 32.97], [7.82, 1.03, 29.63], [7.16, 2.92, 28.03], [7.82, 1.03, 26.43], [0.65, 0.64, 49.17], [-3.28, 6.69, 47.56], [0.65, 0.65, 45.95], [-3.29, 6.69, 42.6], [0.64, 0.65, 40.98], [-3.29, 6.69, 39.37], [0.64, 0.65, 36.2], [-3.29, 6.69, 34.58], [0.64, 0.65, 32.97], [-3.3, 6.69, 29.63], [0.62, 0.64, 28.03], [-3.29, 6.69, 26.41], [4.57, 5.18, 49.17], [5.22, 3.29, 47.56], [4.57, 5.18, 45.95], [5.21, 3.29, 42.6], [4.56, 5.18, 40.98], [5.21, 3.29, 39.37], [4.56, 5.18, 36.2], [5.22, 3.29, 34.58], [4.56, 5.18, 32.97], [5.2, 3.3, 29.63], [4.55, 5.18, 28.02], [5.2, 3.29, 26.41], [3.92, 1.78, 49.17], [-0.01, 7.82, 47.56], [3.92, 1.78, 45.95], [-0.02, 7.82, 42.6], [3.91, 1.78, 40.98], [-0.02, 7.83, 39.37], [3.91, 1.78, 36.2], [-0.02, 7.83, 34.58], [3.91, 1.78, 32.97], [-0.03, 7.83, 29.64], [3.9, 1.78, 28.03], [-0.03, 7.82, 26.42], [1.96, 7.44, 49.17], [2.61, 5.55, 47.56], [1.96, 7.44, 45.95], [2.6, 5.56, 42.6], [1.94, 7.45, 40.98], [2.6, 5.56, 39.37], [1.94, 7.45, 36.2], [2.6, 5.56, 34.58], [1.94, 7.45, 32.97], [2.59, 5.56, 29.63], [1.93, 7.45, 28.03], [2.58, 5.57, 26.41]], "relaxed_positions_A": [[2.29, 1.32, 6.83], [0.01, 2.65, 7.68], [-2.28, 3.97, 8.66], [-0.01, 2.64, 10.51], [-2.29, 3.97, 11.45], [2.29, 1.32, 12.38], [-2.29, 3.97, 14.25], [2.29, 1.32, 15.18], [0.0, 2.64, 16.12], [2.29, 1.32, 17.99], [-0.0, 2.64, 18.93], [-2.29, 3.97, 19.87], [-0.0, 2.64, 21.74], [4.57, 7.92, 22.69], [2.29, 1.31, 23.52], [0.01, 5.29, 6.83], [-2.28, 6.61, 7.68], [0.01, 0.01, 8.66], [-2.3, 6.61, 10.51], [-4.58, 7.93, 11.45], [0.0, 5.29, 12.38], [-4.58, 7.93, 14.25], [0.0, 5.29, 15.18], [-2.29, 6.61, 16.12], [0.0, 5.29, 17.99], [-2.29, 6.61, 18.92], [9.16, 0.0, 19.87], [-2.3, 6.6, 21.73], [-2.29, 3.97, 22.7], [0.01, 5.29, 23.54], [6.87, 1.32, 6.83], [4.59, 2.65, 7.68], [2.3, 3.97, 8.66], [4.57, 2.64, 10.51], [2.29, 3.97, 11.45], [6.87, 1.32, 12.38], [2.29, 3.97, 14.25], [6.87, 1.32, 15.18], [4.58, 2.64, 16.12], [6.87, 1.32, 17.99], [4.58, 2.65, 18.92], [2.29, 3.96, 19.87], [4.58, 2.66, 21.73], [4.58, -0.0, 22.66], [6.86, 1.33, 23.53], [4.58, 5.29, 6.83], [2.3, 6.61, 7.68], [4.59, 0.01, 8.66], [2.28, 6.61, 10.51], [0.0, 7.93, 11.45], [4.58, 5.29, 12.38], [0.0, 7.93, 14.25], [4.58, 5.29, 15.18], [2.29, 6.61, 16.12], [4.58, 5.29, 17.99], [2.29, 6.61, 18.92], [4.58, 0.0, 19.86], [2.3, 6.6, 21.73], [2.29, 3.96, 22.69], [4.58, 5.29, 23.62], [1.29, 4.05, 49.07], [1.94, 2.16, 47.45], [1.29, 4.05, 45.85], [1.93, 2.16, 42.49], [1.28, 4.05, 40.88], [1.93, 2.16, 39.27], [1.28, 4.05, 36.09], [1.93, 2.16, 34.48], [1.28, 4.05, 32.87], [1.93, 2.16, 29.64], [1.28, 4.06, 28.04], [1.93, 2.16, 26.43], [-1.33, 6.31, 49.07], [-0.67, 4.43, 47.45], [-1.33, 6.31, 45.85], [-0.68, 4.43, 42.49], [-1.34, 6.32, 40.88], [-0.68, 4.43, 39.27], [-1.34, 6.32, 36.09], [-0.68, 4.43, 34.48], [-1.34, 6.32, 32.87], [-0.68, 4.43, 29.65], [-1.33, 6.32, 28.04], [-0.68, 4.43, 26.43], [7.18, 2.91, 49.07], [7.83, 1.03, 47.45], [7.18, 2.92, 45.85], [7.82, 1.03, 42.49], [7.17, 2.92, 40.88], [7.82, 1.03, 39.27], [7.17, 2.92, 36.09], [7.82, 1.03, 34.48], [7.17, 2.92, 32.87], [7.82, 1.03, 29.65], [7.16, 2.92, 28.03], [7.82, 1.03, 26.43], [0.64, 0.65, 49.07], [-3.29, 6.69, 47.45], [0.64, 0.65, 45.85], [-3.3, 6.7, 42.49], [0.62, 0.65, 40.88], [-3.3, 6.7, 39.27], [0.63, 0.65, 36.09], [-3.3, 6.7, 34.48], [0.62, 0.65, 32.87], [-3.3, 6.69, 29.64], [0.62, 0.65, 28.03], [-3.29, 6.7, 26.41], [4.56, 5.18, 49.07], [5.21, 3.29, 47.45], [4.56, 5.18, 45.85], [5.2, 3.3, 42.49], [4.55, 5.19, 40.88], [5.2, 3.3, 39.27], [4.55, 5.18, 36.09], [5.2, 3.3, 34.48], [4.55, 5.19, 32.87], [5.2, 3.3, 29.64], [4.55, 5.18, 28.03], [5.2, 3.29, 26.41], [3.91, 1.78, 49.07], [-0.02, 7.83, 47.45], [3.91, 1.78, 45.85], [-0.03, 7.83, 42.49], [3.9, 1.79, 40.88], [-0.03, 7.83, 39.27], [3.9, 1.79, 36.09], [-0.03, 7.83, 34.48], [3.9, 1.79, 32.87], [-0.03, 7.83, 29.66], [3.9, 1.78, 28.04], [-0.03, 7.83, 26.42], [1.95, 7.45, 49.07], [2.6, 5.56, 47.45], [1.94, 7.45, 45.85], [2.59, 5.56, 42.49], [1.93, 7.45, 40.88], [2.59, 5.56, 39.27], [1.93, 7.45, 36.09], [2.59, 5.56, 34.48], [1.93, 7.45, 32.87], [2.59, 5.56, 29.64], [1.93, 7.45, 28.04], [2.58, 5.57, 26.41]], "largest_force_eV_per_A": 0.013}, "notes_on_the_results": {"warnings": ["In the slab of WSe₂, the elements' potentials have shifted from the bulk's by amounts that differ by 0.26 eV, and their mean places its edges."]}, "run_times": ["structure search with the learned potential PET-MAD and D3 (144 atoms): 110 s on 16 vCPUs (AMD EPYC).", "r²SCAN+rVV10 potentials and edges of a bulk crystal in our DFT code, 2 runs (3 to 6 atoms): 4 to 6 s each on 16 vCPUs (AMD EPYC).", "HSE06 band edges of a bulk crystal in our DFT code, 2 runs (3 to 6 atoms): 6 to 15 s each on 16 vCPUs (AMD EPYC).", "r²SCAN+rVV10 relaxation of a slab in our DFT code, 3 runs (60 to 144 atoms): 40 to 491 s each on 16 vCPUs (Intel Xeon).", "r²SCAN+rVV10 single point of a slab in our DFT code, 3 runs (60 to 144 atoms): 53 to 468 s each on 16 vCPUs (Intel Xeon)."]}